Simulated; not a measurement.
{"step": "Ru(dmpd)* → Ru(CH3C(CH)CHC(CH2)CH3)* + H*", "abbreviations": {"dmpd": "2,4-dimethylpentadienyl, C7H11"}, "face": "Ru(10-15)", "method": "r²SCAN+rVV10 single points in two plane-wave PAW programs, our DFT code and VASP 6.6.1 (at 600 eV, mostly on its GW or hard potentials, with real-space projectors and from a rough start in RPBE), on a saddle and the minima on its two sides, as rev-vdW-DF2 made them from a learned potential's path. They share the slab of 80 atoms, the k-mesh and the smearing. Both values are without spin, so that they can be compared. rev-vdW-DF2 found no moment at the saddle, though r²SCAN may have a lower, magnetic state. The minima needn't be the lowest states of the reactants and products, and a star marks what is adsorbed. This tests the programs, and says nothing of the functional's own error.", "bonded": {"before": "Ru to 5 Ru; C to 1 Ru (×3); C to 2 Ru; H to 1 Ru", "top": "Ru to 5 Ru; C to 1 Ru (×3); C to 2 Ru; H to 1 Ru", "after": "Ru to 5 Ru; C to 1 Ru (×3); C to 2 Ru; H to 2 Ru"}, "top_above_the_minimum_before_it_eV": {"our DFT code": 0.308, "VASP": 0.306, "difference": "0.002 eV, 0.7% of their mean size"}, "top_above_the_minimum_after_it_eV": {"our DFT code": 0.689, "VASP": 0.69, "difference": "0.001 eV, 0.1% of their mean size"}, "run_times": ["r²SCAN+rVV10 single point on a slab in our DFT code, with a search for lower electronic states, 3 runs (99 atoms): 216 to 266 s each on 16 vCPUs (AMD EPYC)."]}